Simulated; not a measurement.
{"material": "Pm-3m TmMg(100) on F-43m SiGe(110)", "family": "metals on semiconductors and insulators", "design": {"substrate": "SiGe", "film": "TmMg", "fit": 1}, "method": "One abrupt interface between two stoichiometric slabs in vacuum, at 0 K, with the film strained to the substrate. Indices are on the axes of each space group's standard setting. Each crystal was relaxed beforehand in r²SCAN+rVV10 in VASP. The learned potential PET-MAD ranked its faces and endings, and with D3 chose the arrangement, and but for magnetic metals and some other magnets set the film's thinning and inner displacements and each slab's far face, which DFT holds as they are. r²SCAN+rVV10 in our DFT code (PAW, 480 eV, dipole correction) relaxed up to 6 Å on each side of the interface, and the same atoms of each slab alone, for up to three pairs of endings. The values are those of the pair with the highest work of separation less the cost of its two cuts, which is the potential's less what the bare slabs gain in DFT. Band edges are those of the unstrained bulk crystals in HSE06, plus any spin–orbit shift from r²SCAN in VASP, lined up by the atoms' potentials in each slab's middle, and followed to the interface along any field there.", "check_against_measurements": {"summary": "The barriers were compared with published measurements on 249 pairs, whatever face was measured and with a pair's two barriers related by its measured gap, and were 0.45 eV off for electrons and 0.53 for holes (root mean square), with the largest misses on wide gaps. Their differences between two substrates under one metal beat predicting none, though for electrons only narrowly without the gaps of over 5 eV, but those between two metals on one substrate didn't: they were 0.44 eV off against 0.38, though 70% of those measured at 0.2 eV or more had the right sign. The works were compared with those of 62 pairs, mostly from liquid drops on ceramics or glass and then raised by 28% (the median by which the solid metals' calculated surface energies exceed their liquids' measured surface tensions), and were 0.76 J/m² too high on average, most of all on nitrides, SiC and diamond, and their differences were worse than predicting none (1.04 against 0.54 J/m²). The dipole is unchecked. Where two metals' barriers were calculated to differ by 0.65 eV or more, the measured difference was typically a third of that, so a ranking of metals is the calculation's, and may not hold in real contacts. The 25 electron barriers that were calculated at 0.6 eV or less, with 1.5 eV or more for holes, were 0.5 eV too low on average. About a fifth of the library was added after this comparison: most of its magnets, ordered alloys and semimetals, every crystal of over 24 atoms, and those with Pr, Nd or a noble gas. Eleven electron barriers with those metals, seven of them Cr's, were then 0.77 eV off, or 0.43 without Cr on BN, which was 2.2 eV too low. Three more were stopped unfinished.", "properties": {"electron barrier": {"bar": "missed, with an error in a change of substrate of 0.63 eV, against a bar of 0.40 and 1.31 for predicting no change", "least_change_taken_as_resolved": "0.65 eV"}, "hole barrier": {"bar": "missed, with an error in a change of substrate of 0.80 eV, against a bar of 0.40 and 1.71 for predicting no change", "least_change_taken_as_resolved": "0.8 eV"}}, "failed": {"a barrier's change between two metals on one substrate": "an error of 0.44 eV, against a bar of 0.40 and 0.38 for predicting no change", "work of separation": "an error in a change of 1.04 J/m², against a bar of 0.45 and 0.54 for predicting no change"}}, "known_limit": "Against measurements of liquid metals on crystals with a gap, this method's works of separation did worse than predicting no change. They are those of ideal, clean faces, and can be many times the measured ones, above all on diamond, SiC and nitrides. Where our DFT code holds a lanthanide's 4f shell in the core, it uses pslibrary's PAW files with an added f projector. That projector was set by agreement with VASP, so a repeat in VASP isn't wholly independent. Our DFT code often warns that a k-mesh, which is shifted off Γ, lacks the crystal's symmetry. For 107 bulk crystals with that warning, the HSE06 gaps were within 0.1 eV of VASP's. Its effect on the slabs is untested.", "warnings": ["The 4f electrons of Tm are held in the core, as for a trivalent atom, by pslibrary's PAW files with an added f projector that was set by agreement with VASP.", "Nothing tests how far the two crystals would react in time, or whether this interface could be grown. Other faces, endings or oxygen contents can give very different values."], "caution": "Some of these results are doubtful; see the notes after them.", "substrate": {"formula": "SiGe", "space_group": "F-43m", "lattice_lengths_A": [5.53, 5.53, 5.53], "face": "(110)", "cells_in_the_ending": 1, "outer_planes_before_relaxing": "SiGe, SiGe at 2.0 Å", "on_the_relaxed_bare_face": "each element's outermost atom lies at a depth of 0.0 Å for Ge and 0.8 Å for Si", "hse06_gap_eV": 1.01, "r2scan_rvv10_gap_without_spin_orbit_coupling_eV": 0.72, "spin_orbit_coupling_included": true, "bare_ionisation_energy_eV": 5.17, "bare_electron_affinity_eV": 4.16}, "film": {"formula": "TmMg", "space_group": "Pm-3m", "lattice_lengths_A": [3.736, 3.736, 3.736], "face": "(100)", "cells_in_the_ending": 1, "outer_planes_before_relaxing": "Tm, Mg at 1.9 Å", "on_the_relaxed_bare_face": "each element's outermost atom lies at a depth of 0.0 Å for Tm and 1.8 Å for Mg", "note": "The lattice lengths are the unstrained crystal's, and the bare levels the strained film's.", "bare_work_function_eV": 3.13}, "fit": "3 cells of TmMg(100) on 2 of SiGe(110), with [010] along [1-10], in 43.3 Å² and 76 atoms; the film is strained by +4.7% and −1.3% in the plane and −2.0% along its normal", "values": {"electron_barrier_eV": 0.52, "hole_barrier_eV": 0.48, "work_of_separation_J_per_m2": 3.0, "shortest_distance_across_A": 2.73, "interface_dipole_eV": -1.56}, "standard_errors": {}, "definitions": {"electron_barrier_eV": "The substrate's conduction edge less the Fermi level.", "hole_barrier_eV": "The Fermi level less the substrate's valence edge.", "work_of_separation_J_per_m2": "The energy to part the interface into two relaxed slabs, with the film still strained.", "shortest_distance_across_A": "The shortest distance between an atom of the substrate and one of the film.", "interface_dipole_eV": "How far joining raises the film's levels against the substrate's, from where a common vacuum level puts them."}, "search": ["the learned potential PET-MAD, with D3's dispersion, relaxed 32 placings of 2 pairs of endings, and has a work of separation of 2.98 J/m² for this one", "SiGe ends, before relaxing and in one cell of its face, in SiGe, SiGe at 2.0 Å", "TmMg ends, before relaxing and in one cell of its face, in Tm, Mg at 1.9 Å", "the far face of SiGe, away from the interface, is capped with hydrogen, which the count of atoms includes", "the potential has no spin, and was given Y in place of Tm"], "other_endings": ["in the same DFT with TmMg ending in Mg, Tm at 1.9 Å, which ranks 0.98 J/m² behind: electron barrier 0.60 eV, hole barrier 0.40 eV, dipole −1.18 eV and work of separation 2.02 J/m², with a bare work function of 3.58 eV for TmMg and Mg–Ge nearest across (its joined cell's furthest atom, of Mg, moved 0.85 Å; less sure, for states deep in a bare slab's gap)"], "bonding": "shortest distance across 2.73 Å (Tm–Ge, the film's atom first); contacts within 1.17 times their covalent radii and 0.7 Å of both atoms' shortest: Tm–Ge 13.9 per nm² at 2.73–3.24 Å, Tm–Si 13.9 per nm² at 2.91–3.41 Å", "structure": {"cell_A": [[3.911, 0.0, 0.0], [0.0, 11.061, 0.0], [0.0, 0.0, 51.2]], "symbols": "Ge Si Ge Si Ge Si Ge Si Ge Si Ge Si Ge Si Ge Si Ge Si Ge Si Ge Si Ge Si H H Ge Si Ge Si Ge Si Ge Si Ge Si Ge Si Ge Si Ge Si Ge Si Ge Si Ge Si Ge Si H H Mg Tm Mg Tm Mg Tm Mg Tm Mg Tm Mg Tm Mg Tm Mg Tm Mg Tm Mg Tm Mg Tm Mg Tm", "substrate_atoms": 52, "positions_from_the_learned_potential_A": [[1.96, 2.75, 7.78], [0.01, 1.4, 7.76], [0.01, 0.0, 9.7], [1.96, 4.15, 9.7], [1.96, 2.77, 11.65], [0.0, 1.38, 11.65], [0.0, 0.0, 13.61], [1.96, 4.15, 13.61], [1.96, 2.77, 15.56], [0.0, 1.38, 15.56], [0.0, 5.53, 17.52], [1.96, 4.15, 17.52], [1.96, 2.77, 19.47], [0.0, 1.38, 19.47], [0.0, 0.0, 21.43], [1.96, 4.15, 21.43], [1.96, 2.77, 23.38], [0.0, 1.38, 23.38], [3.91, 11.01, 25.32], [1.95, 4.21, 25.29], [1.95, 2.78, 27.16], [3.9, 1.42, 27.18], [3.91, 0.34, 29.26], [1.96, 3.85, 29.3], [1.96, 3.64, 6.53], [0.01, 0.52, 6.56], [1.96, 8.28, 7.78], [0.01, 6.93, 7.76], [0.01, 5.53, 9.7], [1.96, 9.68, 9.7], [1.96, 8.3, 11.65], [0.0, 6.91, 11.65], [0.0, 5.53, 13.61], [1.96, 9.68, 13.61], [1.96, 8.3, 15.56], [0.0, 6.91, 15.56], [0.0, 11.06, 17.52], [1.96, 9.68, 17.52], [1.96, 8.3, 19.47], [0.0, 6.91, 19.47], [0.0, 5.53, 21.43], [1.96, 9.68, 21.43], [1.96, 8.3, 23.38], [0.0, 6.91, 23.38], [3.91, 5.58, 25.36], [1.95, 9.62, 25.38], [1.95, 8.32, 27.42], [3.91, 6.86, 27.42], [3.91, 5.31, 29.33], [1.95, 9.84, 29.36], [1.96, 9.17, 6.53], [0.01, 6.05, 6.56], [1.98, 4.65, 44.67], [0.02, 6.49, 42.73], [1.98, 4.65, 40.82], [0.02, 6.49, 38.95], [1.98, 4.65, 37.12], [0.02, 6.45, 35.25], [1.98, 4.76, 33.22], [1.95, 7.06, 30.47], [1.98, 0.96, 44.67], [0.02, 2.8, 42.73], [1.98, 0.96, 40.82], [0.02, 2.8, 38.95], [1.98, 0.96, 37.12], [0.02, 2.83, 35.16], [1.97, 0.98, 33.33], [0.01, 2.79, 31.24], [1.98, 8.33, 44.67], [0.02, 10.18, 42.73], [1.98, 8.33, 40.82], [0.02, 10.18, 38.95], [1.98, 8.33, 37.12], [0.02, 10.2, 35.27], [1.97, 8.21, 33.5], [0.0, 9.97, 31.61]], "relaxed_positions_A": [[1.96, 2.75, 7.78], [0.01, 1.4, 7.76], [0.01, 0.0, 9.7], [1.96, 4.15, 9.7], [1.96, 2.77, 11.65], [0.0, 1.38, 11.65], [0.0, 0.0, 13.61], [1.96, 4.15, 13.61], [1.96, 2.77, 15.56], [0.0, 1.38, 15.56], [0.0, 5.53, 17.52], [1.96, 4.15, 17.52], [1.96, 2.77, 19.47], [0.0, 1.38, 19.47], [0.0, 0.0, 21.43], [1.96, 4.15, 21.43], [1.96, 2.77, 23.38], [0.0, 1.38, 23.38], [3.91, 11.03, 25.34], [1.96, 4.2, 25.31], [1.96, 2.82, 27.22], [3.91, 1.45, 27.2], [3.91, 0.35, 29.28], [1.96, 3.85, 29.39], [1.96, 3.64, 6.53], [0.01, 0.52, 6.56], [1.96, 8.28, 7.78], [0.01, 6.93, 7.76], [0.01, 5.53, 9.7], [1.96, 9.68, 9.7], [1.96, 8.3, 11.65], [0.0, 6.91, 11.65], [0.0, 5.53, 13.61], [1.96, 9.68, 13.61], [1.96, 8.3, 15.56], [0.0, 6.91, 15.56], [0.0, 11.06, 17.52], [1.96, 9.68, 17.52], [1.96, 8.3, 19.47], [0.0, 6.91, 19.47], [0.0, 5.53, 21.43], [1.96, 9.68, 21.43], [1.96, 8.3, 23.38], [0.0, 6.91, 23.38], [3.91, 5.57, 25.36], [1.96, 9.64, 25.38], [1.96, 8.32, 27.43], [3.91, 6.85, 27.42], [3.91, 5.34, 29.41], [1.96, 9.86, 29.34], [1.96, 9.17, 6.53], [0.01, 6.05, 6.56], [1.96, 4.63, 44.48], [0.01, 6.47, 42.54], [1.97, 4.63, 40.63], [0.01, 6.47, 38.76], [1.96, 4.63, 36.93], [0.01, 6.42, 35.11], [1.96, 4.7, 33.12], [1.96, 7.13, 30.36], [1.96, 0.94, 44.48], [0.01, 2.78, 42.54], [1.97, 0.94, 40.63], [0.01, 2.78, 38.76], [1.96, 0.94, 36.93], [0.01, 2.82, 35.04], [1.96, 0.93, 33.31], [0.01, 2.67, 31.25], [1.96, 8.31, 44.48], [0.01, 10.16, 42.54], [1.97, 8.31, 40.63], [0.01, 10.16, 38.76], [1.96, 8.31, 36.93], [0.01, 10.18, 35.15], [1.96, 8.21, 33.41], [0.01, 9.96, 31.59]], "largest_force_eV_per_A": 0.03}, "notes_on_the_results": {"warnings": ["Alone, the slab of SiGe has states deep in its gap, as a face that isn't fully reconstructed does. Its bare levels, the dipole and the work may therefore be far from a real surface's, and so may the line-up where the crystals hardly bond.", "The joined cell has rearranged, moving an atom of Tm in TmMg by 2.3 Å, and another search could end elsewhere."]}, "run_times": ["structure search with the learned potential PET-MAD and D3 (76 atoms): 179 s on 16 vCPUs (AMD EPYC).", "r²SCAN+rVV10 potentials and edges of a bulk crystal in our DFT code (2 atoms): 3 s on 16 vCPUs (AMD EPYC).", "HSE06 band edges of a bulk crystal in our DFT code (2 atoms): 4 s on 16 vCPUs (AMD EPYC).", "r²SCAN+rVV10 relaxation of a slab in our DFT code, 5 runs (24 to 76 atoms): 29 to 211 s each on 16 vCPUs (Intel Xeon).", "r²SCAN+rVV10 single point of a slab in our DFT code, 5 runs (24 to 76 atoms): 25 to 374 s each on 16 vCPUs (Intel Xeon)."]}